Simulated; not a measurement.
{"material": "P-3m1 CaMg₂N₂(0001) on I4₁/a ZrGeO₄(112)", "family": "junctions of semiconductors and insulators", "design": {"substrate": "ZrGeO4", "film": "CaMg2N2", "fit": 1}, "method": "One abrupt interface between two stoichiometric slabs in vacuum, at 0 K, with the film strained to the substrate. Indices are on the axes of each space group's standard setting. Each crystal was relaxed beforehand in r²SCAN+rVV10 in VASP. The learned potential PET-MAD ranked its faces and endings, and with D3 chose the arrangement, and but for magnetic metals and some other magnets set the film's thinning and inner displacements and each slab's far face, which DFT holds as they are. r²SCAN+rVV10 in our DFT code (PAW, 480 eV, dipole correction) relaxed up to 6 Å on each side of the interface, and the same atoms of each slab alone, for up to three pairs of endings. The values are those of the pair with the highest work of separation less the cost of its two cuts, which is the potential's less what the bare slabs gain in DFT. Band edges are those of the unstrained bulk crystals in HSE06, plus any spin–orbit shift from r²SCAN in VASP, lined up by the atoms' potentials in each slab's middle, and followed to the interface along any field there.", "check_against_measurements": {"summary": "The valence offsets were compared with published measurements on 103 pairs, whatever face was measured, and the conduction offsets on 40, many of them derived from measured gaps. They were 0.91 and 0.93 eV off (root mean square). Half of the valence offsets were within 0.38 eV, but 19 missed by over 1 eV, and the worst by 3.9 eV. Sorted afterwards, those with a face that is said to be made neutral by a partly filled plane, or with a warning of a field, did no better than predicting no change, and those with a gap of over 6 eV were about 1.2 eV off. The work and the dipole are unchecked. About a fifth of the library was added after this comparison: most of its magnets, ordered alloys and semimetals, every crystal of over 24 atoms, and those with Pr, Nd or a noble gas.", "properties": {"valence offset": {"bar": "missed, with a mean error in a change of 0.92 eV, against a bar of 0.35 and 1.76 for predicting no change", "least_change_taken_as_resolved": "0.95 eV"}, "conduction offset": {"bar": "missed, with a mean error in a change of 0.70 eV, against a bar of 0.35 and 1.42 for predicting no change", "least_change_taken_as_resolved": "0.95 eV"}}}, "known_limit": "Our DFT code often warns that a k-mesh, which is shifted off Γ, lacks the crystal's symmetry. For 107 bulk crystals with that warning, the HSE06 gaps were within 0.1 eV of VASP's. Its effect on the slabs is untested.", "warnings": ["Nothing tests how far the two crystals would react in time, or whether this interface could be grown. Other faces, endings or oxygen contents can give very different values."], "substrate": {"formula": "ZrGeO4", "space_group": "I4_1/a", "lattice_lengths_A": [4.869, 4.869, 10.553], "face": "(112)", "cells_in_the_ending": 1, "outer_planes_before_relaxing": "O, O₂ at 0.4 Å, Zr₂Ge₂O at 1.1 Å, O at 1.3 Å", "on_the_relaxed_bare_face": "each element's outermost atom lies at a depth of 0.0 Å for O, 1.0 Å for Ge and 1.0 Å for Zr", "hse06_gap_eV": 5.82, "r2scan_rvv10_gap_without_spin_orbit_coupling_eV": 4.63, "spin_orbit_coupling_included": true, "bare_ionisation_energy_eV": 9.24, "bare_electron_affinity_eV": 3.42}, "film": {"formula": "CaMg2N2", "space_group": "P-3m1", "lattice_lengths_A": [3.523, 3.523, 6.041], "face": "(0001)", "cells_in_the_ending": 1, "outer_planes_before_relaxing": "Mg, N at 0.6 Å, Ca at 2.2 Å", "on_the_relaxed_bare_face": "each element's outermost atom lies at a depth of 0.0 Å for Mg, 0.6 Å for N and 2.2 Å for Ca", "note": "The lattice lengths are the unstrained crystal's, and the bare levels the strained film's.", "hse06_gap_eV": 3.31, "r2scan_rvv10_gap_without_spin_orbit_coupling_eV": 2.78, "spin_orbit_coupling_included": false, "bare_ionisation_energy_eV": 3.82, "bare_electron_affinity_eV": 0.52}, "fit": "4 cells of CaMg₂N₂(0001) on 1 of ZrGeO₄(112), with [1-100] along [11-1], in 43.4 Å² and 144 atoms; the film is strained by +3.2% and −2.3% in the plane and −0.1% along its normal", "values": {"valence_offset_eV": 2.51, "conduction_offset_eV": -0.01, "work_of_separation_J_per_m2": 2.31, "shortest_distance_across_A": 1.86, "interface_dipole_eV": -2.91, "alignment": "between types I and II, as the two conduction edges are nearly level"}, "standard_errors": {}, "definitions": {"valence_offset_eV": "The film's valence edge less the substrate's.", "conduction_offset_eV": "The film's conduction edge less the substrate's.", "work_of_separation_J_per_m2": "The energy to part the interface into two relaxed slabs, with the film still strained.", "shortest_distance_across_A": "The shortest distance between an atom of the substrate and one of the film.", "interface_dipole_eV": "How far joining raises the film's levels against the substrate's, from where a common vacuum level puts them."}, "search": ["the learned potential PET-MAD, with D3's dispersion, relaxed 32 placings, and has a work of separation of 2.45 J/m² for this one", "ZrGeO₄ ends, before relaxing and in one cell of its face, in O, O₂ at 0.4 Å, Zr₂Ge₂O at 1.1 Å, O at 1.3 Å", "CaMg₂N₂ ends, before relaxing and in one cell of its face, in Mg, N at 0.6 Å, Ca at 2.2 Å"], "other_endings": [], "bonding": "shortest distance across 1.86 Å (N–Ge, the film's atom first); contacts within 1.17 times their covalent radii and 0.7 Å of both atoms' shortest: N–Ge 2.3 per nm² at 1.86 Å, Mg–O 9.2 per nm² at 1.88–2.13 Å", "structure": {"cell_A": [[6.3, 0.0, 0.0], [0.0, 6.885, 0.0], [0.0, 0.0, 51.2]], "symbols": "O O O O Zr Zr Ge Ge O O O O O O O O Zr Zr Ge Ge O O O O O O O O Zr Zr Ge Ge O O O O O O O O Zr Zr Ge Ge O O O O O O O O Zr Zr Ge Ge O O O O O O O O Zr Zr Ge Ge O O O O O O O O Zr Zr Ge Ge O O O O Mg N Ca N Mg Mg N Ca N Mg Mg N Ca N Mg Mg N Ca N Mg Mg N Ca N Mg Mg N Ca N Mg Mg N Ca N Mg Mg N Ca N Mg Mg N Ca N Mg Mg N Ca N Mg Mg N Ca N Mg Mg N Ca N Mg", "substrate_atoms": 84, "positions_from_the_learned_potential_A": [[2.78, 5.82, 6.79], [2.56, 1.8, 7.25], [4.8, 3.3, 7.06], [5.28, 0.25, 7.41], [4.37, 5.18, 7.83], [1.41, 6.76, 7.91], [4.37, 1.78, 7.78], [1.46, 3.25, 7.99], [0.51, 4.76, 7.75], [0.6, 1.88, 8.64], [2.83, 3.96, 8.82], [3.12, 6.64, 9.08], [4.5, 2.04, 9.58], [4.8, 4.83, 9.95], [0.57, 6.58, 9.93], [0.93, 3.62, 10.57], [6.3, 1.69, 10.73], [3.21, 3.44, 10.8], [0.03, 5.12, 10.78], [3.18, 0.02, 10.81], [2.24, 1.51, 10.98], [2.65, 5.38, 11.53], [4.74, 0.34, 11.56], [4.98, 3.12, 11.91], [0.14, 5.49, 12.51], [0.37, 1.4, 12.86], [2.48, 3.23, 12.9], [2.83, 0.21, 13.45], [1.93, 5.16, 13.65], [5.08, -0.0, 13.65], [1.93, 1.72, 13.65], [5.08, 3.44, 13.65], [4.17, 4.95, 13.85], [4.53, 1.93, 14.39], [0.33, 3.77, 14.44], [0.56, 6.56, 14.79], [2.02, 2.04, 15.39], [2.25, 4.84, 15.74], [4.36, 6.68, 15.79], [4.71, 3.65, 16.33], [3.81, 1.72, 16.53], [0.66, 3.44, 16.53], [3.81, 5.16, 16.53], [0.66, -0.0, 16.53], [6.05, 1.51, 16.74], [0.11, 5.37, 17.28], [2.21, 0.32, 17.32], [2.44, 3.12, 17.68], [3.91, 5.49, 18.27], [4.14, 1.4, 18.62], [6.24, 3.23, 18.67], [0.29, 0.21, 19.21], [5.69, 5.16, 19.42], [2.54, -0.0, 19.42], [5.69, 1.72, 19.42], [2.54, 3.44, 19.42], [1.63, 4.95, 19.62], [1.99, 1.93, 20.16], [4.09, 3.77, 20.21], [4.32, 6.56, 20.56], [5.81, 2.06, 21.16], [6.0, 4.82, 21.49], [1.84, 6.68, 21.55], [2.22, 3.66, 22.12], [1.31, 1.73, 22.32], [4.44, 3.41, 22.3], [1.27, 5.14, 22.18], [4.42, 0.02, 22.27], [3.53, 1.52, 22.47], [3.92, 5.41, 23.1], [5.97, 0.37, 23.05], [6.2, 3.14, 23.47], [1.28, 5.45, 23.91], [1.71, 1.35, 24.39], [3.78, 3.19, 24.6], [4.09, 0.21, 25.2], [3.04, 5.2, 25.05], [0.05, 0.05, 25.07], [3.11, 1.75, 25.53], [0.0, 3.48, 25.2], [5.39, 4.95, 25.77], [5.92, 1.93, 25.95], [1.63, 3.73, 25.84], [1.63, 6.31, 26.14], [6.01, 0.06, 44.41], [4.94, 5.22, 43.82], [0.8, 5.23, 42.22], [6.13, 0.06, 40.59], [5.04, 5.22, 40.05], [6.14, 0.06, 38.37], [5.06, 5.23, 37.81], [0.88, 5.23, 36.2], [6.15, 0.06, 34.58], [5.07, 5.23, 34.02], [6.18, 0.04, 32.35], [5.07, 5.23, 31.83], [1.02, 5.22, 30.13], [6.21, 0.09, 28.72], [5.26, 5.2, 27.86], [6.01, 3.5, 44.41], [4.94, 1.78, 43.82], [0.8, 1.78, 42.22], [6.13, 3.5, 40.59], [5.04, 1.78, 40.05], [6.14, 3.5, 38.37], [5.06, 1.78, 37.81], [0.88, 1.78, 36.2], [6.15, 3.5, 34.58], [5.07, 1.78, 34.02], [6.18, 3.52, 32.34], [5.09, 1.78, 31.79], [0.77, 1.79, 30.22], [6.23, 3.5, 28.77], [5.32, 1.81, 27.79], [2.86, 1.78, 44.41], [1.79, 0.06, 43.82], [3.95, 0.06, 42.22], [2.98, 1.78, 40.59], [1.89, 0.06, 40.05], [2.99, 1.78, 38.37], [1.91, 0.06, 37.81], [4.03, 0.06, 36.2], [3.0, 1.78, 34.58], [1.92, 0.06, 34.02], [3.02, 1.78, 32.3], [1.93, 0.07, 31.81], [4.23, 6.83, 30.16], [3.12, 1.84, 27.4], [2.02, 0.02, 27.87], [2.86, 5.22, 44.41], [1.79, 3.5, 43.82], [3.95, 3.5, 42.22], [2.98, 5.22, 40.59], [1.89, 3.5, 40.05], [2.99, 5.22, 38.37], [1.91, 3.5, 37.81], [4.03, 3.5, 36.2], [3.0, 5.23, 34.58], [1.92, 3.5, 34.02], [3.0, 5.22, 32.34], [1.94, 3.5, 31.81], [4.2, 3.6, 30.15], [3.13, 5.22, 28.68], [1.93, 3.6, 27.78]], "relaxed_positions_A": [[2.78, 5.82, 6.79], [2.56, 1.8, 7.25], [4.8, 3.3, 7.06], [5.28, 0.25, 7.41], [4.37, 5.18, 7.83], [1.41, 6.76, 7.91], [4.37, 1.78, 7.78], [1.46, 3.25, 7.99], [0.51, 4.76, 7.75], [0.6, 1.88, 8.64], [2.83, 3.96, 8.82], [3.12, 6.64, 9.08], [4.5, 2.04, 9.58], [4.8, 4.83, 9.95], [0.57, 6.58, 9.93], [0.93, 3.62, 10.57], [6.3, 1.69, 10.73], [3.21, 3.44, 10.8], [0.03, 5.12, 10.78], [3.18, 0.02, 10.81], [2.24, 1.51, 10.98], [2.65, 5.38, 11.53], [4.74, 0.34, 11.56], [4.98, 3.12, 11.91], [0.14, 5.49, 12.51], [0.37, 1.4, 12.86], [2.48, 3.23, 12.9], [2.83, 0.21, 13.45], [1.93, 5.16, 13.65], [5.08, 0.0, 13.65], [1.93, 1.72, 13.65], [5.08, 3.44, 13.65], [4.17, 4.95, 13.85], [4.53, 1.93, 14.39], [0.33, 3.77, 14.44], [0.56, 6.56, 14.79], [2.02, 2.04, 15.39], [2.25, 4.84, 15.74], [4.36, 6.68, 15.79], [4.71, 3.65, 16.33], [3.81, 1.72, 16.53], [0.66, 3.44, 16.53], [3.81, 5.16, 16.53], [0.66, 0.0, 16.53], [6.05, 1.51, 16.74], [0.11, 5.37, 17.28], [2.21, 0.32, 17.32], [2.44, 3.12, 17.68], [3.91, 5.49, 18.27], [4.14, 1.4, 18.62], [6.24, 3.23, 18.67], [0.29, 0.21, 19.21], [5.69, 5.16, 19.42], [2.54, 0.0, 19.42], [5.69, 1.72, 19.42], [2.54, 3.44, 19.42], [1.63, 4.95, 19.62], [1.99, 1.93, 20.16], [4.09, 3.77, 20.21], [4.32, 6.56, 20.56], [5.8, 2.06, 21.16], [6.0, 4.83, 21.48], [1.84, 6.68, 21.53], [2.21, 3.65, 22.1], [1.31, 1.73, 22.34], [4.43, 3.41, 22.32], [1.26, 5.15, 22.2], [4.41, 0.02, 22.28], [3.53, 1.52, 22.47], [3.91, 5.4, 23.09], [5.96, 0.36, 23.05], [6.19, 3.15, 23.47], [1.27, 5.45, 23.91], [1.69, 1.36, 24.38], [3.77, 3.19, 24.6], [4.07, 0.21, 25.17], [3.04, 5.2, 25.07], [0.04, 0.05, 25.08], [3.1, 1.75, 25.54], [-0.01, 3.48, 25.21], [5.38, 4.96, 25.74], [5.91, 1.92, 25.94], [1.62, 3.73, 25.84], [1.63, 6.32, 26.12], [6.0, 0.05, 44.42], [4.93, 5.21, 43.84], [0.78, 5.22, 42.23], [6.12, 0.05, 40.61], [5.03, 5.21, 40.06], [6.13, 0.05, 38.38], [5.05, 5.22, 37.83], [0.87, 5.22, 36.21], [6.14, 0.05, 34.59], [5.06, 5.22, 34.04], [6.17, 0.03, 32.36], [5.05, 5.22, 31.81], [1.01, 5.21, 30.13], [6.2, 0.07, 28.69], [5.24, 5.19, 27.86], [6.0, 3.49, 44.42], [4.93, 1.77, 43.84], [0.78, 1.77, 42.23], [6.12, 3.49, 40.61], [5.03, 1.77, 40.06], [6.13, 3.49, 38.38], [5.05, 1.77, 37.83], [0.87, 1.77, 36.21], [6.14, 3.49, 34.59], [5.06, 1.77, 34.04], [6.16, 3.52, 32.35], [5.08, 1.77, 31.77], [0.75, 1.78, 30.22], [6.21, 3.5, 28.75], [5.31, 1.8, 27.79], [2.85, 1.77, 44.42], [1.78, 0.05, 43.84], [3.93, 0.05, 42.23], [2.97, 1.77, 40.61], [1.88, 0.05, 40.06], [2.98, 1.77, 38.38], [1.9, 0.05, 37.83], [4.02, 0.05, 36.21], [2.99, 1.77, 34.59], [1.91, 0.05, 34.04], [3.0, 1.77, 32.32], [1.92, 0.06, 31.79], [4.21, 6.82, 30.16], [3.1, 1.83, 27.4], [1.99, 0.01, 27.87], [2.85, 5.21, 44.42], [1.78, 3.49, 43.84], [3.93, 3.49, 42.23], [2.97, 5.21, 40.61], [1.88, 3.49, 40.06], [2.98, 5.22, 38.38], [1.9, 3.49, 37.83], [4.02, 3.49, 36.21], [2.99, 5.22, 34.59], [1.91, 3.49, 34.04], [2.99, 5.22, 32.35], [1.92, 3.49, 31.8], [4.19, 3.6, 30.16], [3.12, 5.21, 28.64], [1.91, 3.58, 27.78]], "largest_force_eV_per_A": 0.015}, "run_times": ["structure search with the learned potential PET-MAD and D3 (144 atoms): 338 s on 16 vCPUs (AMD EPYC).", "r²SCAN+rVV10 potentials and edges of a bulk crystal in our DFT code, 2 runs (5 to 12 atoms): 5 to 6 s each on 16 vCPUs (AMD EPYC).", "HSE06 band edges of a bulk crystal in our DFT code, 2 runs (5 to 12 atoms): 5 to 14 s each on 16 vCPUs (AMD EPYC).", "r²SCAN+rVV10 relaxation of a slab in our DFT code, 3 runs (60 to 144 atoms): 33 to 1,224 s each on 16 vCPUs (AMD EPYC, Intel Xeon).", "r²SCAN+rVV10 single point of a slab in our DFT code, 3 runs (60 to 144 atoms): 31 to 208 s each on 16 vCPUs (AMD EPYC, Intel Xeon)."]}